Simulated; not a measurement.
{"series": "The head-to-tail 90° wall on (011), a twin that exchanges b and c, by the operation (a,c,b), moving so that each oxygen stays within its own tetrahedron of cations, with Y in place of a cation, with a charge of −1, at (0, 0, 0) of the non-polar parent's cell, in a supercell of 264 sites", "what_changes": "the crystal", "about": "These values are gathered from the members' own records, and the series may have further members that aren't given here. A pair of members is compared in the methods that have both. The methods disagree on it if two put it in opposite orders, each by more than any stated margin, and it's otherwise too close to tell if one is within that margin. Signs are counted likewise. A percentage is null where the mean size is within the margin. Agreement between methods doesn't show that they're right.", "quantities": [{"quantity": "the defect's binding energy to the wall, in eV", "methods_and_checks": ["Plane-wave PAW DFT at 0 K in the DFT code. The structures are r²SCAN+rVV10's, and the other methods are single points on those, scaled to their own lattices. No measured binding energy was found. In cells of 1.5 to 2.25 times the area, those of 54 cases in wurtzites changed on average by 7% of their mean size (one more took another form), three in PbTiO₃ by 27% and nine in HfO₂ by 23%."], "members": [{"member": "HfO₂", "note": "The potential steps by 0.10 V at the wall, and the periodic cell distorts that, which can move this charged defect's energies by about 0.05 eV.", "r²SCAN+rVV10": 0.041, "r²SCAN": 0.028, "PBEsol": 0.028, "LDA": 0.041}, {"member": "Hf₀.₅Zr₀.₅O₂ (ordered, in planes that alternate along a)", "note": "The potential steps by 0.17 V at the wall, and the periodic cell distorts that, which can move this charged defect's energies by about 0.08 eV. The lowest place is at an end of the range, so a deeper one may lie beyond it.", "r²SCAN+rVV10": 0.072, "r²SCAN": 0.06, "PBEsol": 0.059, "LDA": 0.073}], "agreement": {"margin": 0.02, "all methods": {"on_each_member's_sign": {"agree": 2, "disagree": 0}, "on_each_pair's_order": {"agree": 1, "disagree": 0}}, "r²SCAN against r²SCAN+rVV10": {"on_each_member's_sign": {"agree": 2, "disagree": 0}, "on_each_pair's_order": {"agree": 1, "disagree": 0}, "mean_difference": -0.0125, "mean_absolute_difference_as_percent_of_the_mean_size": 22.1, "mean_absolute_difference_in_changes_between_members_as_percent_of_their_mean_size": 3.2}, "PBEsol against r²SCAN+rVV10": {"on_each_member's_sign": {"agree": 2, "disagree": 0}, "on_each_pair's_order": {"agree": 1, "disagree": 0}, "mean_difference": -0.013, "mean_absolute_difference_as_percent_of_the_mean_size": 23.0, "mean_absolute_difference_in_changes_between_members_as_percent_of_their_mean_size": 0.0}, "LDA against r²SCAN+rVV10": {"on_each_member's_sign": {"agree": 2, "disagree": 0}, "on_each_pair's_order": {"agree": 1, "disagree": 0}, "mean_difference": 0.0005, "mean_absolute_difference_as_percent_of_the_mean_size": 0.9, "mean_absolute_difference_in_changes_between_members_as_percent_of_their_mean_size": 3.2}}}, {"quantity": "the barrier of the step through the defect, as the mean of its two directions, less the clean wall's, in eV"}, {"quantity": "the highest climb to pass the defect, in the harder direction, less the clean wall's barrier, in eV"}]}